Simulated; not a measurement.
{"formula": "YPt2In7", "space_group": "I4/mmm", "property": "Bader charges", "method": {"name": "r²SCAN, with Bader's analysis of the density", "program": "our DFT code", "known_error": "In our tests on over 100 crystals, our DFT code's and VASP's mean charges of an element differed by 0.01 e in the median, and by about 0.3 e at most, in perchlorates, where our DFT code's match a calculation with all the electrons."}, "notes": ["Sites are numbered by element in the order of the structure's list, and are given only where an element's atoms differ by 0.05 e or more.", "A Bader charge is not an oxidation state: in a salt it's usually smaller, and in an alloy it also counts how the atoms share the space.", "Our own script averages the atoms' charges, and gives any maximum of the density on a bond between two like atoms of a non-metal or metalloid to those atoms.", "Electrons between the atoms, as in an electride, count as an atom's unless the density has a maximum there.", "The values leave out spin–orbit coupling."], "structure": {"cell": {"a": 4.599, "c": 21.607}, "sites": [["Y", "2a", 0, 0, 0], ["Pt", "4e", 0, 0, 0.1739], ["In", "2b", 0, 0, 0.5], ["In", "4d", 0, 0.5, 0.25], ["In", "8g", 0, 0.5, 0.1058]], "relaxed_in": "r²SCAN", "starting_structure": "a guess, made by putting other elements into another crystal's structure, and relaxing or resizing it with learned potentials"}, "values": {"mean_charges_e": {"Y": 1.48, "Pt": -1.36, "In": 0.18}, "charges_of_unlike_sites_e": {"In1": -0.53, "In2": 0.67, "In3": 0.11}, "mean_basin_volumes_Å3": {"Y": 16.9, "Pt": 25.5, "In": 22.9}}, "ground_state": {"method": "r²SCAN", "program": "our DFT code", "energy_above_hull_meV_per_atom": 0, "magnetic_order": "none"}, "run_times": {"this_property": ["Our DFT code, r²SCAN single point with Bader charges (10 atoms, 512 k-points): 40 s on 4 vCPUs (AMD EPYC)."]}}